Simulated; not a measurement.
{"reaction": "Sc(Me-amd)Cp2 + SiH2Cl2 → ScCp2Cl + SiH2ClN(C(CH3)(NCH3))(CH3)", "what": "Exchange of ligands in the gas: Me-amd on Sc changes places with Cl on the Si of SiH2Cl2.", "abbreviations": {"Me-amd": "N,N'-dimethylacetamidinate, C4H9N2", "Cp": "cyclopentadienyl, C5H5"}, "about": "One reaction of two uncharged molecules in the gas. The first is a precursor for atomic layer or chemical vapour deposition, a fragment of one or the product of its earlier exchanges, and the other a co-reactant, etchant, by-product or radical that it may meet. Such reactions run where doses overlap, and are only analogues of those on a surface. The reaction was listed by rule, so the same pair may react faster in another way, and its molecules may never have been made. Each is taken as a monomer, though some, such as BH3 and many of Al's, dimerise. Formulas show which atoms are joined, and no multiple bonds.", "method": {"program": "PySCF 2.15.1, in Gaussian basis sets with density fitting. Elements beyond Kr have scalar-relativistic core potentials, and lighter ones no relativity.", "search": "The learned potential OrbMol-v2 searched each molecule's shapes, conformers and spins. It sought the path from random guesses with the bonds half made, and by drawing the free molecules together, and followed each saddle down on both sides. Isomers of one complex are taken to interconvert freely.", "structures": "The lowest few forms of each molecule and the lowest path's saddles were relaxed in ωB97X-D3(BJ), in def2-TZVP with def2-SVP on C and H. So were that path's intermediates, and the reactants' complex and the deepest one where the potential binds them by over 34 kJ/mol, in one whole spin. That functional also gave the harmonic vibrations (by finite differences), the dipoles, the Mayer bond orders and the Hirshfeld charges, whose free atoms are spherical, spin-restricted Hartree–Fock ones.", "energies": "Single points on those structures in def2-TZVPD, with no counterpoise correction. ωB97M-V is the main method, and each molecule has the spin that is lowest in it. Open shells are unrestricted, and so is a singlet saddle, pair's complex or molecule with a partly filled d shell, where ωB97X-D3(BJ) finds that lower. Those states were tested for stability only in that functional, from which the others start. The d⁰ molecules of Cr, Ru and Os were tested too, unless a doubt says otherwise, but are taken as open shells only where all four functionals prefer that by 8 kJ/mol or more, since exact exchange favours it. Other singlet molecules are restricted and untested. r²SCAN has no exact exchange, and usually puts barriers too low. Spin–orbit coupling is left out, but for the levels of free O, OH and halogen atoms, which are from separate first-order PBE0 runs in our DFT code.", "thermal_terms": "Ideal gases at 1 bar, of rigid rotors with unscaled harmonic vibrations, each in one conformer. The entropy of modes under about 100 cm⁻¹ is damped by Grimme's formula. All the methods share these terms.", "rates": "Transition-state theory from the free reactants over each saddle, with Eckart's tunnelling. That is in series with their meeting, as hard spheres 5 Å across, and with the products' parting, by detailed balance with such a meeting (or for a single product, with its falling apart at kT/h). They're forward rates, in the limit of high pressure, with any complex in a steady state. An error of 10 kJ/mol changes one eightfold at 300 °C. The shared entropies' error can be tenfold too, and isn't in the spread."}, "known_errors": ["Against measurements on small molecules, ωB97M-V missed three of our five marks. Its reaction enthalpies are off by 7 kJ/mol on average (8%) in 27 cases with no transition metal, which passed, and by 20 (24%) in 14 with one, which missed. Its 16 rates of abstraction are off threefold on average, which passed. Its 12 other rates are off twentyfold, and their changes between like cases by 106%, which missed. The worst are its only two of transition metals: Ti(NMe2)4 with NH3 is ten million times too slow, for no known reason, and Fe(CO)4 with H2, which changes spin, 20,000 times too fast. Its 20 activation energies are off by 7 kJ/mol (42%), which missed. In that order CCSD(T), which lacks that Ti case, is off by 6%, 16%, elevenfold, eightfold and 21%. Four more cases have no calculated rate. Nearly all the rates are of silanes and germanes, and none is of Mo, W, Ru, Rh or Ir, nor of an exchange between centres, a silylation, an addition to an oxo or a transfer of O.", "In 47 random cases with a rate, most of them small, a separate search from other random starts gave one over ten times higher in 1 (2%), by 300,000 times, and over ten times lower in 2.", "DFT refines only the potential's lowest saddle for a stage, unless that fails. "], "molecules": {"Sc(Me-amd)Cp2": {"spin": "singlet", "reacting_bonds": ["Sc–N 2.18 Å, order 0.58; summed over that group's 2 donor atoms, 1.16"], "charges_e": ["Sc +0.42"], "dipole_D": 2.59, "symmetry_number": 1}, "SiH2Cl2": {"spin": "singlet", "reacting_bonds": ["Si–Cl 2.04 Å, order 1.18"], "charges_e": ["Si +0.35"], "dipole_D": 1.23, "symmetry_number": 2}, "ScCp2Cl": {"spin": "singlet", "reacting_bonds": ["Sc–Cl 2.37 Å, order 1.00"], "charges_e": ["Sc +0.44"], "dipole_D": 3.62, "symmetry_number": 1}, "SiH2ClN(C(CH3)(NCH3))(CH3)": {"spin": "singlet", "reacting_bonds": ["Si–N 1.79 Å, order 0.88; summed over that group's 2 donor atoms, 1.37"], "charges_e": ["Si +0.33"], "dipole_D": 6.37, "symmetry_number": 1}}, "reaction_enthalpy_at_298_K_kJ_mol": {"ωB97M-V": -2.5, "PW6B95-D3(BJ)": -9.5, "PBE0-D3(BJ)": -9.4, "r²SCAN-D4": -1.7, "range": "7.8 kJ/mol, of values near zero", "signs": "too near zero to tell"}, "of_which_zero_point_kJ_mol": 4.5, "reaction_entropy_at_298_K_J_mol_K": 11.8, "ωB97M-V_reaction_free_energy_at_1_bar_kJ_mol": {"100 °C": -7.1, "200 °C": -8.7, "300 °C": -10.3, "400 °C": -11.9}, "paths": [{"whole_spin": "singlet", "tries": 264, "path": "The lowest found. A lower one may exist.", "stages": [{"saddle_between": "the reactants' complex and an intermediate with both the old and the new bonds, by descents on the potential, whose saddle is like this one", "imaginary_mode_cm-1": "51i", "enthalpy_over_the_free_reactants_at_298_K_kJ_mol": {"ωB97M-V": -6.1, "PW6B95-D3(BJ)": -18.4, "PBE0-D3(BJ)": -12.9, "r²SCAN-D4": -4.4, "range": "14.0 kJ/mol, 134% of their mean size", "signs": "agree"}, "of_which_zero_point_kJ_mol": 17.2, "entropy_at_298_K_J_mol_K": -242.0, "parting": ["Sc–N 2.24 Å, order 0.53", "Si–Cl 2.24 Å, order 0.84"], "forming": ["Sc–Cl 3.39 Å, order 0.17", "Si–N 1.86 Å, order 0.80"], "other_bonds_between_the_two": ["Sc–Si 3.04 Å, order 0.19", "Sc–H 1.93 Å, order 0.28"], "charge_on_the_first_reactants_atoms_e": 0.26, "structure_Å": "Sc 0.00 0.00 0.00; C 2.57 1.07 -1.41; H 3.50 0.51 -1.63; H 2.57 1.27 -0.33; H 2.61 2.04 -1.92; N 1.37 0.31 -1.75; C 1.28 -0.24 -2.94; C 2.39 -0.04 -3.96; H 2.89 0.93 -3.82; H 1.99 -0.07 -4.98; H 3.15 -0.83 -3.86; N 0.25 -1.03 -3.28; C 0.31 -1.80 -4.52; H -0.48 -2.56 -4.49; H 0.14 -1.19 -5.41; H 1.27 -2.34 -4.62; C 0.86 -2.31 -0.25; H 1.04 -2.71 -1.24; C -0.35 -2.41 0.47; H -1.27 -2.89 0.13; C -0.19 -1.74 1.71; H -0.95 -1.62 2.48; C 1.14 -1.25 1.76; H 1.59 -0.69 2.59; C 1.79 -1.60 0.56; H 2.81 -1.35 0.28; C -0.54 1.45 1.90; H -0.43 1.06 2.91; C 0.47 2.11 1.15; H 1.48 2.33 1.50; C -0.08 2.46 -0.11; H 0.44 2.98 -0.91; C -1.41 2.00 -0.14; H -2.11 2.10 -0.98; C -1.70 1.37 1.10; H -2.64 0.89 1.36; Cl -2.52 -0.29 -4.03; Si -1.42 -1.08 -2.46; H -0.96 0.10 -1.67; H -1.45 -2.56 -2.46; Cl -3.07 -1.08 -0.94"}, {"saddle_between": "an intermediate with both the old and the new bonds and the products' complex, by descents on the potential, whose saddle is like this one", "imaginary_mode_cm-1": "114i", "enthalpy_over_the_free_reactants_at_298_K_kJ_mol": {"ωB97M-V": 9.0, "PW6B95-D3(BJ)": 2.6, "PBE0-D3(BJ)": 8.3, "r²SCAN-D4": 14.5, "range": "11.9 kJ/mol, 138% of their mean size", "signs": "agree"}, "of_which_zero_point_kJ_mol": 13.5, "entropy_at_298_K_J_mol_K": -234.9, "parting": ["Sc–N 2.25 Å, order 0.46", "Si–Cl 2.40 Å, order 0.57"], "forming": ["Sc–Cl 2.51 Å, order 0.62", "Si–N 1.84 Å, order 0.80"], "charge_on_the_first_reactants_atoms_e": 0.2, "structure_Å": "Sc 0.00 0.00 0.00; C -1.46 1.40 -4.49; H -2.40 1.72 -4.97; H -1.11 0.47 -4.96; H -0.70 2.18 -4.71; N -1.57 1.26 -3.04; C -2.09 0.15 -2.50; C -2.98 -0.73 -3.36; H -3.14 -0.31 -4.36; H -3.96 -0.84 -2.88; H -2.55 -1.74 -3.47; N -1.87 -0.16 -1.24; C -2.70 -1.20 -0.65; H -2.29 -1.48 0.34; H -3.73 -0.85 -0.47; H -2.75 -2.13 -1.24; C 2.13 -0.95 -0.86; H 2.91 -0.25 -1.17; C 1.10 -1.45 -1.70; H 0.95 -1.20 -2.75; C 0.29 -2.30 -0.92; H -0.58 -2.85 -1.27; C 0.79 -2.30 0.41; H 0.37 -2.86 1.25; C 1.94 -1.47 0.43; H 2.57 -1.27 1.30; C 0.67 1.35 1.95; H 1.68 1.76 1.97; C 0.26 0.10 2.47; H 0.89 -0.63 2.97; C -1.12 -0.05 2.20; H -1.74 -0.91 2.49; C -1.58 1.13 1.55; H -2.59 1.32 1.21; C -0.47 1.99 1.40; H -0.48 2.97 0.92; Cl -0.29 4.64 -1.75; Si -1.34 2.82 -2.11; H -2.19 3.51 -3.12; H -2.06 2.55 -0.86; Cl 0.78 1.83 -1.54"}], "lowest_complexes_found": [{"what": "the products' complex", "enthalpy_over_the_free_reactants_at_298_K_kJ_mol": {"ωB97M-V": -68.7, "PW6B95-D3(BJ)": -68.7, "PBE0-D3(BJ)": -62.5, "r²SCAN-D4": -56.2, "range": "12.5 kJ/mol, 20% of their mean size", "signs": "agree"}, "entropy_at_298_K_J_mol_K": -210.9, "parting": ["Sc–N 2.35 Å, order 0.36", "Si–Cl 2.81 Å, order 0.23"], "forming": ["Sc–Cl 2.46 Å, order 0.78", "Si–N 1.76 Å, order 0.97; summed over that group's 2 donor atoms, 1.00"], "charge_on_the_first_reactants_atoms_e": 0.23}, {"what": "an intermediate with both the old and the new bonds", "enthalpy_over_the_free_reactants_at_298_K_kJ_mol": {"ωB97M-V": -7.4, "PW6B95-D3(BJ)": -13.3, "PBE0-D3(BJ)": -8.5, "r²SCAN-D4": 0.1, "range": "13.4 kJ/mol, of values near zero", "signs": "too near zero to tell"}, "entropy_at_298_K_J_mol_K": -221.0, "parting": ["Sc–N 2.24 Å, order 0.50", "Si–Cl 2.18 Å, order 0.80"], "forming": ["Sc–Cl 2.63 Å, order 0.49", "Si–N 1.91 Å, order 0.70"], "charge_on_the_first_reactants_atoms_e": 0.19}]}], "rates": {"°C": [100, 200, 300, 400], "log10_rate_constant_cm3_per_molecule_and_s": {"ωB97M-V": [-19.9, -19.4, -19.0, -18.8], "PW6B95-D3(BJ)": [-19.0, -18.7, -18.4, -18.2], "PBE0-D3(BJ)": [-19.8, -19.3, -18.9, -18.7], "r²SCAN-D4": [-20.7, -20.0, -19.5, -19.2], "range": [1.7, 1.3, 1.1, 1.0]}, "ωB97M-V_log10_chance_per_collision": [-10.3, -9.9, -9.6, -9.3], "ωB97M-V_limited_at_300_°C_by": "a saddle", "ωB97M-V_tunnelling_factor_at_the_highest_saddle": [1.0, 1.0, 1.0, 1.0]}, "run_times": ["search over shapes, conformers and spins, with the learned potential OrbMol-v2 (36 atoms): 373 s on 16 vCPUs (AMD EPYC).", "ωB97X-D3(BJ) relaxations and vibrations, and single points in four functionals, in PySCF (36 atoms): 10,709 s on 16 vCPUs (AMD EPYC).", "search over shapes, conformers and spins, with the learned potential OrbMol-v2, 3 runs (5 to 22 atoms): 13 to 123 s each on 4 vCPUs (AMD EPYC, Intel Xeon).", "ωB97X-D3(BJ) relaxations and vibrations, and single points in four functionals, in PySCF (5 atoms): 66 s on 4 vCPUs (AMD EPYC).", "ωB97X-D3(BJ) relaxations and vibrations, and single points in four functionals, in PySCF, 2 runs (19 to 22 atoms): 1,093 to 3,565 s each on 8 vCPUs (AMD EPYC).", "search for a reaction's path, with the learned potential OrbMol-v2, 2 runs (41 atoms): 4,432 to 5,715 s each on 16 vCPUs (AMD EPYC).", "ωB97X-D3(BJ) saddle search and vibrations, and single points in four functionals, in PySCF, 2 runs (41 atoms): 9,971 to 10,139 s each on 32 vCPUs (AMD EPYC).", "ωB97X-D3(BJ) relaxation of a complex, its vibrations, and single points in four functionals, in PySCF, 2 runs (41 atoms): 13,719 to 14,784 s each on 32 vCPUs (AMD EPYC)."]}